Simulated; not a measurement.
{"material": "I4₁md NbP(103) on C2/m Al₂O₃(100)", "family": "metals on semiconductors and insulators", "design": {"substrate": "Al2O3 C2/m", "film": "NbP", "fit": 1}, "method": "One abrupt interface between two stoichiometric slabs in vacuum, at 0 K, with the film strained to the substrate. Indices are on the axes of each space group's standard setting. Each crystal was relaxed beforehand in r²SCAN+rVV10 in VASP. The learned potential PET-MAD ranked its faces and endings, and with D3 chose the arrangement, and but for magnetic metals and some other magnets set the film's thinning and inner displacements and each slab's far face, which DFT holds as they are. r²SCAN+rVV10 in our DFT code (PAW, 480 eV, dipole correction) relaxed up to 6 Å on each side of the interface, and the same atoms of each slab alone, for up to three pairs of endings. The values are those of the pair with the highest work of separation less the cost of its two cuts, which is the potential's less what the bare slabs gain in DFT. Band edges are those of the unstrained bulk crystals in HSE06, plus any spin–orbit shift from r²SCAN in VASP, lined up by the atoms' potentials in each slab's middle, and followed to the interface along any field there.", "check_against_measurements": {"summary": "The barriers were compared with published measurements on 249 pairs, whatever face was measured and with a pair's two barriers related by its measured gap, and were 0.45 eV off for electrons and 0.53 for holes (root mean square), with the largest misses on wide gaps. Their differences between two substrates under one metal beat predicting none, though for electrons only narrowly without the gaps of over 5 eV, but those between two metals on one substrate didn't: they were 0.44 eV off against 0.38, though 70% of those measured at 0.2 eV or more had the right sign. The works were compared with those of 62 pairs, mostly from liquid drops on ceramics or glass and then raised by 28% (the median by which the solid metals' calculated surface energies exceed their liquids' measured surface tensions), and were 0.76 J/m² too high on average, most of all on nitrides, SiC and diamond, and their differences were worse than predicting none (1.04 against 0.54 J/m²). The dipole is unchecked. Where two metals' barriers were calculated to differ by 0.65 eV or more, the measured difference was typically a third of that, so a ranking of metals is the calculation's, and may not hold in real contacts. The 25 electron barriers that were calculated at 0.6 eV or less, with 1.5 eV or more for holes, were 0.5 eV too low on average. About a fifth of the library was added after this comparison: most of its magnets, ordered alloys and semimetals, every crystal of over 24 atoms, and those with Pr, Nd or a noble gas. Eleven electron barriers with those metals, seven of them Cr's, were then 0.77 eV off, or 0.43 without Cr on BN, which was 2.2 eV too low. Three more were stopped unfinished.", "properties": {"electron barrier": {"bar": "missed, with an error in a change of substrate of 0.63 eV, against a bar of 0.40 and 1.31 for predicting no change", "least_change_taken_as_resolved": "0.65 eV"}, "hole barrier": {"bar": "missed, with an error in a change of substrate of 0.80 eV, against a bar of 0.40 and 1.71 for predicting no change", "least_change_taken_as_resolved": "0.8 eV"}}, "failed": {"a barrier's change between two metals on one substrate": "an error of 0.44 eV, against a bar of 0.40 and 0.38 for predicting no change", "work of separation": "an error in a change of 1.04 J/m², against a bar of 0.45 and 0.54 for predicting no change"}}, "known_limit": "Against measurements of liquid metals on crystals with a gap, this method's works of separation did worse than predicting no change. They are those of ideal, clean faces, and can be many times the measured ones, above all on diamond, SiC and nitrides. Our DFT code often warns that a k-mesh, which is shifted off Γ, lacks the crystal's symmetry. For 107 bulk crystals with that warning, the HSE06 gaps were within 0.1 eV of VASP's. Its effect on the slabs is untested.", "warnings": ["Nothing tests how far the two crystals would react in time, or whether this interface could be grown. Other faces, endings or oxygen contents can give very different values."], "substrate": {"formula": "Al2O3", "space_group": "C2/m", "lattice_lengths_A": [11.754, 2.903, 5.61], "face": "(100)", "cells_in_the_ending": 1, "outer_planes_before_relaxing": "AlO₂, Al at 0.9 Å, O₂ at 2.0 Å", "on_the_relaxed_bare_face": "each element's outermost atom lies at a depth of 0.0 Å for O and 0.3 Å for Al", "hse06_gap_eV": 6.64, "r2scan_rvv10_gap_without_spin_orbit_coupling_eV": 5.57, "spin_orbit_coupling_included": false, "bare_ionisation_energy_eV": 7.94, "bare_electron_affinity_eV": 1.3}, "film": {"formula": "NbP", "space_group": "I4_1md", "lattice_lengths_A": [3.334, 3.334, 11.399], "face": "(103)", "cells_in_the_ending": 1, "outer_planes_before_relaxing": "P, NbP at 0.6 Å, Nb at 1.3 Å, P at 2.5 Å", "on_the_relaxed_bare_face": "each element's outermost atom lies at a depth of 0.0 Å for P and 0.6 Å for Nb", "note": "The lattice lengths are the unstrained crystal's, and the bare levels the strained film's.", "bare_work_function_eV": 5.0}, "fit": "3 cells of NbP(103) on 5 of Al₂O₃(100), with [3-1-1] along [02-1], in 81.4 Å² and 260 atoms; the film is strained by +4.4% and +2.8% in the plane and −2.1% along its normal", "values": {"electron_barrier_eV": 3.37, "hole_barrier_eV": 3.27, "work_of_separation_J_per_m2": 0.38, "shortest_distance_across_A": 2.92, "interface_dipole_eV": 0.33}, "standard_errors": {}, "definitions": {"electron_barrier_eV": "The substrate's conduction edge less the Fermi level.", "hole_barrier_eV": "The Fermi level less the substrate's valence edge.", "work_of_separation_J_per_m2": "The energy to part the interface into two relaxed slabs, with the film still strained.", "shortest_distance_across_A": "The shortest distance between an atom of the substrate and one of the film.", "interface_dipole_eV": "How far joining raises the film's levels against the substrate's, from where a common vacuum level puts them."}, "search": ["the learned potential PET-MAD, with D3's dispersion, relaxed 32 placings, and has a work of separation of 0.43 J/m² for this one", "Al₂O₃ ends, before relaxing and in one cell of its face, in AlO₂, Al at 0.9 Å, O₂ at 2.0 Å", "NbP ends, before relaxing and in one cell of its face, in P, NbP at 0.6 Å, Nb at 1.3 Å, P at 2.5 Å"], "other_endings": [], "bonding": "shortest distance across 2.92 Å (P–O, the film's atom first); contacts within 1.17 times their covalent radii and 0.7 Å of both atoms' shortest: none", "structure": {"cell_A": [[-5.806, 5.61, 0.0], [-8.709, -5.61, 0.0], [0.0, 0.0, 48.0]], "symbols": "O O Al Al O O Al Al O O O O Al Al O O Al Al O O O O Al Al O O Al Al O O O O Al Al O O Al Al O O O O Al Al O O Al Al O O O O Al Al O O Al Al O O O O Al Al O O Al Al O O O O Al Al O O Al Al O O O O Al Al O O Al Al O O O O Al Al O O Al Al O O O O Al Al O O Al Al O O O O Al Al O O Al Al O O O O Al Al O O Al Al O O O O Al Al O O Al Al O O O O Al Al O O Al Al O O O O Al Al O O Al Al O O O O Al Al O O Al Al O O O O Al Al O O Al Al O O O O Al Al O O Al Al O O O O Al Al O O Al Al O O Nb Nb P P Nb Nb P P Nb Nb P P Nb Nb P P Nb Nb P P Nb Nb P P Nb Nb P P Nb Nb P P Nb Nb P P Nb Nb P P Nb Nb P P Nb Nb P P Nb Nb P P Nb Nb P P Nb Nb P P", "substrate_atoms": 200, "positions_from_the_learned_potential_A": [[-10.16, 1.14, 7.06], [-4.35, -1.3, 7.09], [-5.81, -0.08, 7.32], [-10.16, 2.72, 7.9], [-5.81, -2.91, 8.91], [-5.8, -0.05, 9.14], [-4.35, -0.09, 10.1], [-5.8, -2.81, 10.8], [-4.35, -1.64, 10.89], [-10.16, 1.45, 10.99], [-5.81, -2.97, 12.74], [-8.71, 0.11, 12.87], [-10.16, 1.28, 12.91], [-5.81, -1.45, 13.68], [-4.35, -1.5, 14.66], [-10.16, 1.41, 14.77], [-11.61, 1.36, 15.75], [-4.35, -1.37, 16.52], [-5.81, -0.2, 16.56], [-8.71, 2.88, 16.69], [-4.35, -1.55, 18.44], [-10.16, 1.53, 18.57], [-5.81, -2.9, 18.61], [-4.35, -0.02, 19.38], [-5.81, -0.07, 20.36], [-5.81, -2.78, 20.47], [-10.16, 2.78, 21.45], [-11.61, 0.05, 22.22], [-10.16, 1.23, 22.26], [-4.35, -1.3, 22.39], [-5.81, -0.13, 24.15], [-8.71, 2.98, 24.26], [-4.36, -1.47, 24.31], [-11.61, 1.41, 25.05], [-10.16, 1.4, 26.02], [-4.36, -1.41, 26.21], [-2.91, -1.41, 27.17], [-10.14, 1.37, 27.84], [-8.71, 2.68, 28.13], [-8.69, 0.19, 28.03], [-7.26, 1.14, 7.06], [-7.26, 4.31, 7.09], [-2.9, -0.08, 7.32], [-7.26, 2.72, 7.9], [-8.71, 2.7, 8.91], [-2.9, -0.05, 9.14], [-1.45, -0.09, 10.1], [-8.71, 2.8, 10.8], [-7.26, 3.97, 10.89], [-7.26, 1.45, 10.99], [-8.71, 2.64, 12.74], [-5.81, 0.11, 12.87], [-7.26, 1.28, 12.91], [-2.9, -1.45, 13.68], [-7.26, 4.11, 14.66], [-7.26, 1.41, 14.77], [-8.71, 1.36, 15.75], [-7.26, 4.23, 16.52], [-2.9, -0.2, 16.56], [-5.81, 2.88, 16.69], [-7.26, 4.06, 18.44], [-7.26, 1.53, 18.57], [-8.71, 2.71, 18.61], [-1.45, -0.02, 19.38], [-2.9, -0.07, 20.36], [-8.71, 2.83, 20.47], [-7.26, 2.78, 21.45], [-8.71, 0.05, 22.22], [-7.26, 1.23, 22.26], [-7.26, 4.31, 22.39], [-2.9, -0.13, 24.15], [-5.81, 2.98, 24.26], [-7.25, 4.14, 24.32], [-8.71, 1.42, 25.04], [-7.27, 1.4, 26.03], [-7.24, 4.24, 26.22], [-5.8, 4.21, 27.24], [-7.24, 1.41, 27.88], [-5.79, 2.63, 28.01], [-5.8, 0.19, 28.01], [-4.35, 1.14, 7.06], [-13.06, -1.3, 7.09], [-5.81, 5.53, 7.32], [-4.35, 2.72, 7.9], [-5.81, 2.7, 8.91], [-5.8, 5.56, 9.14], [-13.06, -0.09, 10.1], [-5.8, 2.8, 10.8], [-4.35, 3.97, 10.89], [-4.35, 1.45, 10.99], [-5.81, 2.64, 12.74], [-2.9, 0.11, 12.87], [-4.35, 1.28, 12.91], [-5.81, 4.16, 13.68], [-4.35, 4.11, 14.66], [-4.35, 1.41, 14.77], [-5.81, 1.36, 15.75], [-13.06, -1.37, 16.52], [-5.81, 5.41, 16.56], [-11.61, -2.73, 16.69], [-4.35, 4.06, 18.44], [-4.35, 1.53, 18.57], [-5.81, 2.71, 18.61], [-13.06, -0.02, 19.38], [-5.81, 5.54, 20.36], [-5.81, 2.83, 20.47], [-4.35, 2.78, 21.45], [-5.81, 0.05, 22.22], [-4.35, 1.23, 22.26], [-13.06, -1.3, 22.39], [-5.8, 5.49, 24.15], [-11.61, -2.63, 24.27], [-4.36, 4.14, 24.32], [-5.82, 1.42, 25.03], [-4.36, 1.38, 25.97], [-13.07, -1.35, 26.22], [-11.61, -1.38, 27.21], [-4.36, 1.41, 27.78], [-2.91, 2.63, 28.0], [-2.93, 0.18, 27.96], [-1.45, 1.14, 7.06], [-10.16, -1.3, 7.09], [-11.61, -0.08, 7.32], [-10.16, -2.89, 7.9], [-2.9, 2.7, 8.91], [-11.61, -0.05, 9.14], [-10.16, -0.09, 10.1], [-2.9, 2.8, 10.8], [-10.16, -1.64, 10.89], [-10.16, -4.16, 10.99], [-2.9, 2.64, 12.74], [-8.71, -5.5, 12.87], [-1.45, 1.28, 12.91], [-11.61, -1.45, 13.68], [-10.16, -1.5, 14.66], [-10.16, -4.2, 14.77], [-2.9, 1.36, 15.75], [-10.16, -1.37, 16.52], [-11.61, -0.2, 16.56], [-8.71, -2.73, 16.69], [-10.16, -1.55, 18.44], [-10.16, -4.08, 18.57], [-2.9, 2.71, 18.61], [-10.16, -0.02, 19.38], [-11.61, -0.07, 20.36], [-11.61, -2.78, 20.47], [-10.16, -2.83, 21.45], [-2.9, 0.05, 22.22], [-1.45, 1.23, 22.26], [-10.16, -1.3, 22.39], [-11.61, -0.12, 24.15], [-8.71, -2.63, 24.27], [-10.16, -1.46, 24.32], [-2.89, 1.41, 25.03], [-1.44, 1.35, 26.01], [-10.17, -1.35, 26.2], [-8.71, -1.38, 27.17], [-1.48, 1.41, 27.84], [-8.73, -2.99, 27.93], [-8.69, -5.47, 28.23], [-7.26, -4.47, 7.06], [-7.26, -1.3, 7.09], [-8.71, -0.08, 7.32], [-7.26, -2.89, 7.9], [-8.71, -2.91, 8.91], [-8.71, -0.05, 9.14], [-7.26, -0.09, 10.1], [-8.71, -2.81, 10.8], [-7.26, -1.64, 10.89], [-7.26, -4.16, 10.99], [-8.71, -2.97, 12.74], [-11.61, 0.11, 12.87], [-7.26, -4.33, 12.91], [-8.71, -1.45, 13.68], [-7.26, -1.5, 14.66], [-7.26, -4.2, 14.77], [-8.71, -4.25, 15.75], [-7.26, -1.37, 16.52], [-8.71, -0.2, 16.56], [-5.81, -2.73, 16.69], [-7.26, -1.55, 18.44], [-7.26, -4.08, 18.57], [-8.71, -2.9, 18.61], [-7.26, -0.02, 19.38], [-8.71, -0.07, 20.36], [-8.71, -2.78, 20.47], [-7.26, -2.83, 21.45], [-8.71, -5.56, 22.22], [-7.26, -4.38, 22.26], [-7.26, -1.3, 22.39], [-8.71, -0.12, 24.15], [-5.81, -2.65, 24.25], [-7.25, -1.47, 24.32], [-8.7, -4.19, 25.04], [-7.25, -4.24, 26.04], [-7.24, -1.39, 26.22], [-5.8, -1.4, 27.23], [-7.26, -4.2, 27.87], [-5.79, -2.99, 28.11], [-11.61, 0.18, 28.06], [-8.41, -2.68, 40.88], [-12.31, 0.02, 40.57], [-10.91, -2.01, 40.94], [-8.92, -5.05, 40.34], [-9.6, -0.89, 38.92], [-7.74, -3.7, 38.36], [-12.07, -0.28, 38.22], [-10.21, -3.09, 37.71], [-5.03, 4.72, 36.42], [-8.97, -1.84, 35.86], [-7.52, -4.0, 35.81], [-11.45, -1.24, 35.25], [-9.18, -4.62, 33.96], [-4.41, 3.79, 33.38], [-8.77, -2.12, 33.36], [-12.71, 0.65, 32.78], [-10.45, -2.7, 31.52], [-14.38, 0.04, 30.96], [-4.2, 3.5, 30.88], [-8.07, -3.15, 30.6], [-5.51, -0.81, 40.88], [-9.41, 1.89, 40.57], [-8.01, -0.14, 40.94], [-6.02, -3.18, 40.34], [-6.7, 0.98, 38.92], [-4.84, -1.83, 38.36], [-9.17, 1.59, 38.22], [-7.31, -1.22, 37.71], [-10.84, 0.98, 36.42], [-6.06, 0.03, 35.86], [-4.61, -2.13, 35.81], [-8.54, 0.63, 35.25], [-6.28, -2.75, 33.96], [-10.22, 0.04, 33.38], [-5.86, -0.25, 33.37], [-9.79, 2.52, 32.82], [-7.53, -0.86, 31.53], [-11.46, 1.96, 31.04], [-10.0, -0.23, 30.9], [-5.15, -1.24, 30.62], [-2.6, 1.06, 40.88], [-6.51, 3.76, 40.57], [-5.11, 1.73, 40.94], [-3.12, -1.31, 40.34], [-3.79, 2.85, 38.92], [-1.94, 0.04, 38.36], [-6.26, 3.46, 38.22], [-4.41, 0.65, 37.71], [-7.93, 2.85, 36.42], [-3.16, 1.9, 35.86], [-1.71, -0.26, 35.81], [-5.64, 2.5, 35.24], [-3.36, -0.88, 33.97], [-7.31, 1.9, 33.38], [-2.95, 1.64, 33.38], [-6.89, 4.39, 32.78], [-4.61, 1.04, 31.57], [-8.57, 3.75, 31.03], [-7.07, 1.6, 30.88], [-2.28, 0.6, 30.62]], "relaxed_positions_A": [[-10.16, 1.14, 7.06], [-4.35, -1.3, 7.09], [-5.81, -0.08, 7.32], [-10.16, 2.72, 7.9], [-5.81, -2.91, 8.91], [-5.8, -0.05, 9.14], [-4.35, -0.09, 10.1], [-5.8, -2.81, 10.8], [-4.35, -1.64, 10.89], [-10.16, 1.45, 10.99], [-5.81, -2.97, 12.74], [-8.71, 0.11, 12.87], [-10.16, 1.28, 12.91], [-5.81, -1.45, 13.68], [-4.35, -1.5, 14.66], [-10.16, 1.41, 14.77], [-11.61, 1.36, 15.75], [-4.35, -1.37, 16.52], [-5.81, -0.2, 16.56], [-8.71, 2.88, 16.69], [-4.35, -1.55, 18.44], [-10.16, 1.53, 18.57], [-5.81, -2.9, 18.61], [-4.35, -0.02, 19.38], [-5.81, -0.07, 20.36], [-5.81, -2.78, 20.47], [-10.16, 2.78, 21.45], [-11.61, 0.05, 22.22], [-10.16, 1.23, 22.26], [-4.35, -1.3, 22.39], [-5.81, -0.13, 24.15], [-8.71, 2.97, 24.26], [-4.36, -1.48, 24.33], [-11.62, 1.41, 25.06], [-10.16, 1.39, 26.02], [-4.36, -1.39, 26.21], [-2.91, -1.4, 27.2], [-10.15, 1.38, 27.85], [-8.71, 2.65, 28.08], [-8.69, 0.18, 28.05], [-7.26, 1.14, 7.06], [-7.26, 4.31, 7.09], [-2.9, -0.08, 7.32], [-7.26, 2.72, 7.9], [-8.71, 2.7, 8.91], [-2.9, -0.05, 9.14], [-1.45, -0.09, 10.1], [-8.71, 2.8, 10.8], [-7.26, 3.97, 10.89], [-7.26, 1.45, 10.99], [-8.71, 2.64, 12.74], [-5.81, 0.11, 12.87], [-7.26, 1.28, 12.91], [-2.9, -1.45, 13.68], [-7.26, 4.11, 14.66], [-7.26, 1.41, 14.77], [-8.71, 1.36, 15.75], [-7.26, 4.23, 16.52], [-2.9, -0.2, 16.56], [-5.81, 2.88, 16.69], [-7.26, 4.06, 18.44], [-7.26, 1.53, 18.57], [-8.71, 2.71, 18.61], [-1.45, -0.02, 19.38], [-2.9, -0.07, 20.36], [-8.71, 2.83, 20.47], [-7.26, 2.78, 21.45], [-8.71, 0.05, 22.22], [-7.26, 1.23, 22.26], [-7.26, 4.31, 22.39], [-2.9, -0.13, 24.15], [-5.81, 2.97, 24.26], [-7.26, 4.14, 24.34], [-8.71, 1.41, 25.05], [-7.26, 1.39, 26.03], [-7.25, 4.24, 26.22], [-5.8, 4.22, 27.24], [-7.25, 1.41, 27.87], [-5.8, 2.63, 28.03], [-5.8, 0.19, 28.04], [-4.35, 1.14, 7.06], [-13.06, -1.3, 7.09], [-5.81, 5.53, 7.32], [-4.35, 2.72, 7.9], [-5.81, 2.7, 8.91], [-5.8, 5.56, 9.14], [-13.06, -0.09, 10.1], [-5.8, 2.8, 10.8], [-4.35, 3.97, 10.89], [-4.35, 1.45, 10.99], [-5.81, 2.64, 12.74], [-2.9, 0.11, 12.87], [-4.35, 1.28, 12.91], [-5.81, 4.16, 13.68], [-4.35, 4.11, 14.66], [-4.35, 1.41, 14.77], [-5.81, 1.36, 15.75], [-13.06, -1.37, 16.52], [-5.81, 5.41, 16.56], [-11.61, -2.73, 16.69], [-4.35, 4.06, 18.44], [-4.35, 1.53, 18.57], [-5.81, 2.71, 18.61], [-13.06, -0.02, 19.38], [-5.81, 5.54, 20.36], [-5.81, 2.83, 20.47], [-4.35, 2.78, 21.45], [-5.81, 0.05, 22.22], [-4.35, 1.23, 22.26], [-13.06, -1.3, 22.39], [-5.8, 5.49, 24.15], [-11.61, -2.64, 24.27], [-4.36, 4.14, 24.34], [-5.82, 1.42, 25.04], [-4.36, 1.38, 25.99], [-13.07, -1.36, 26.22], [-11.62, -1.39, 27.23], [-4.36, 1.41, 27.8], [-2.91, 2.63, 28.03], [-2.93, 0.18, 27.99], [-1.45, 1.14, 7.06], [-10.16, -1.3, 7.09], [-11.61, -0.08, 7.32], [-10.16, -2.89, 7.9], [-2.9, 2.7, 8.91], [-11.61, -0.05, 9.14], [-10.16, -0.09, 10.1], [-2.9, 2.8, 10.8], [-10.16, -1.64, 10.89], [-10.16, -4.16, 10.99], [-2.9, 2.64, 12.74], [-8.71, -5.5, 12.87], [-1.45, 1.28, 12.91], [-11.61, -1.45, 13.68], [-10.16, -1.5, 14.66], [-10.16, -4.2, 14.77], [-2.9, 1.36, 15.75], [-10.16, -1.37, 16.52], [-11.61, -0.2, 16.56], [-8.71, -2.73, 16.69], [-10.16, -1.55, 18.44], [-10.16, -4.08, 18.57], [-2.9, 2.71, 18.61], [-10.16, -0.02, 19.38], [-11.61, -0.07, 20.36], [-11.61, -2.78, 20.47], [-10.16, -2.83, 21.45], [-2.9, 0.05, 22.22], [-1.45, 1.23, 22.26], [-10.16, -1.3, 22.39], [-11.61, -0.12, 24.15], [-8.71, -2.64, 24.27], [-10.16, -1.47, 24.33], [-2.9, 1.41, 25.04], [-1.45, 1.36, 26.02], [-10.17, -1.36, 26.21], [-8.71, -1.39, 27.2], [-1.48, 1.4, 27.85], [-8.74, -2.98, 27.97], [-8.71, -5.45, 28.17], [-7.26, -4.47, 7.06], [-7.26, -1.3, 7.09], [-8.71, -0.08, 7.32], [-7.26, -2.89, 7.9], [-8.71, -2.91, 8.91], [-8.71, -0.05, 9.14], [-7.26, -0.09, 10.1], [-8.71, -2.81, 10.8], [-7.26, -1.64, 10.89], [-7.26, -4.16, 10.99], [-8.71, -2.97, 12.74], [-11.61, 0.11, 12.87], [-7.26, -4.33, 12.91], [-8.71, -1.45, 13.68], [-7.26, -1.5, 14.66], [-7.26, -4.2, 14.77], [-8.71, -4.25, 15.75], [-7.26, -1.37, 16.52], [-8.71, -0.2, 16.56], [-5.81, -2.73, 16.69], [-7.26, -1.55, 18.44], [-7.26, -4.08, 18.57], [-8.71, -2.9, 18.61], [-7.26, -0.02, 19.38], [-8.71, -0.07, 20.36], [-8.71, -2.78, 20.47], [-7.26, -2.83, 21.45], [-8.71, -5.56, 22.22], [-7.26, -4.38, 22.26], [-7.26, -1.3, 22.39], [-8.71, -0.12, 24.15], [-5.81, -2.65, 24.26], [-7.26, -1.47, 24.33], [-8.7, -4.19, 25.06], [-7.26, -4.24, 26.04], [-7.25, -1.38, 26.22], [-5.8, -1.4, 27.23], [-7.26, -4.2, 27.87], [-5.79, -2.98, 28.07], [-11.61, 0.18, 28.07], [-8.31, -2.68, 41.1], [-12.22, 0.03, 40.79], [-10.82, -2.01, 41.16], [-8.83, -5.05, 40.56], [-9.5, -0.88, 39.14], [-7.65, -3.7, 38.58], [-11.97, -0.27, 38.44], [-10.12, -3.09, 37.93], [-4.94, 4.72, 36.64], [-8.87, -1.84, 36.08], [-7.42, -4.0, 36.03], [-11.34, -1.24, 35.48], [-9.09, -4.6, 34.17], [-4.31, 3.78, 33.61], [-8.67, -2.11, 33.57], [-12.61, 0.66, 33.05], [-10.36, -2.66, 31.69], [-14.29, 0.09, 31.22], [-4.13, 3.54, 31.11], [-7.95, -3.16, 30.78], [-5.41, -0.81, 41.1], [-9.31, 1.9, 40.79], [-7.91, -0.14, 41.16], [-5.93, -3.18, 40.56], [-6.6, 0.99, 39.14], [-4.74, -1.83, 38.58], [-9.07, 1.6, 38.44], [-7.22, -1.22, 37.93], [-10.74, 0.98, 36.64], [-5.97, 0.03, 36.08], [-4.52, -2.13, 36.03], [-8.44, 0.63, 35.47], [-6.19, -2.74, 34.18], [-10.11, 0.03, 33.62], [-5.77, -0.24, 33.58], [-9.7, 2.54, 33.08], [-7.45, -0.8, 31.7], [-11.39, 2.0, 31.28], [-9.92, -0.17, 31.11], [-5.06, -1.25, 30.78], [-2.51, 1.06, 41.1], [-6.41, 3.76, 40.79], [-5.01, 1.73, 41.16], [-3.02, -1.31, 40.56], [-3.7, 2.86, 39.14], [-1.84, 0.04, 38.58], [-6.17, 3.47, 38.44], [-4.31, 0.65, 37.93], [-7.84, 2.85, 36.64], [-3.07, 1.9, 36.08], [-1.61, -0.26, 36.03], [-5.53, 2.5, 35.48], [-3.28, -0.86, 34.18], [-7.21, 1.9, 33.61], [-2.86, 1.64, 33.58], [-6.79, 4.41, 33.05], [-4.55, 1.07, 31.72], [-8.51, 3.82, 31.28], [-7.02, 1.66, 31.1], [-2.17, 0.61, 30.8]], "largest_force_eV_per_A": 0.043}, "run_times": ["structure search with the learned potential PET-MAD and D3 (260 atoms): 565 s on 16 vCPUs (AMD EPYC).", "r²SCAN+rVV10 potentials and edges of a bulk crystal in our DFT code (10 atoms): 5 s on 16 vCPUs (Intel Xeon).", "HSE06 band edges of a bulk crystal in our DFT code (10 atoms): 27 s on 16 vCPUs (Intel Xeon).", "r²SCAN+rVV10 relaxation of a slab in our DFT code, 3 runs (60 to 260 atoms): 80 to 1,127 s each on 16 vCPUs (AMD EPYC, Intel Xeon).", "r²SCAN+rVV10 single point of a slab in our DFT code (260 atoms): 148 s on 60 vCPUs (Intel Xeon).", "r²SCAN+rVV10 single point of a slab in our DFT code, 2 runs (60 to 200 atoms): 49 to 340 s each on 16 vCPUs (Intel Xeon)."]}